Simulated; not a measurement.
{"reaction": "RhClF5 + HCl → RhCl2F4 + HF", "what": "Protolysis in the gas: the Cl of HCl takes the place of F on Rh, and that leaves with its H.", "about": "One reaction of two uncharged molecules in the gas. The first is a precursor for atomic layer or chemical vapour deposition, a fragment of one or the product of its earlier exchanges, and the other a co-reactant, etchant, by-product or radical that it may meet. Such reactions run where doses overlap, and are only analogues of those on a surface. The reaction was listed by rule, so the same pair may react faster in another way, and its molecules may never have been made. Each is taken as a monomer, though some, such as BH3 and many of Al's, dimerise. Formulas show which atoms are joined, and no multiple bonds.", "method": {"program": "PySCF 2.15.1, in Gaussian basis sets with density fitting. Elements beyond Kr have scalar-relativistic core potentials, and lighter ones no relativity.", "search": "The learned potential OrbMol-v2 searched each molecule's shapes, conformers and spins. It sought the path from random guesses with the bonds half made, and by drawing the free molecules together, and followed each saddle down on both sides. Isomers of one complex are taken to interconvert freely.", "structures": "The lowest few forms of each molecule and the lowest path's saddles were relaxed in ωB97X-D3(BJ), in def2-TZVP with def2-SVP on C and H. So were that path's intermediates, and the reactants' complex and the deepest one where the potential binds them by over 34 kJ/mol, in one whole spin. That functional also gave the harmonic vibrations (by finite differences), the dipoles, the Mayer bond orders and the Hirshfeld charges, whose free atoms are spherical, spin-restricted Hartree–Fock ones.", "energies": "Single points on those structures in def2-TZVPD, with no counterpoise correction. ωB97M-V is the main method, and each molecule has the spin that is lowest in it. Open shells are unrestricted, and so is a singlet saddle, pair's complex or molecule with a partly filled d shell, where ωB97X-D3(BJ) finds that lower. Those states were tested for stability only in that functional, from which the others start. The d⁰ molecules of Cr, Ru and Os were tested too, unless a doubt says otherwise, but are taken as open shells only where all four functionals prefer that by 8 kJ/mol or more, since exact exchange favours it. Other singlet molecules are restricted and untested. r²SCAN has no exact exchange, and usually puts barriers too low. Spin–orbit coupling is left out, but for the levels of free O, OH and halogen atoms, which are from separate first-order PBE0 runs in our DFT code.", "CCSD(T)": "On restricted Hartree–Fock orbitals with a frozen core, in def2-TZVPP, plus MP2's change on going to def2-QZVPP. It isn't extrapolated to a complete basis. Transition metals' outer s and p shells, and the d shells of Ga to Br and In to I, are correlated in these valence bases with no counterpoise correction, which overbinds their saddles and complexes (by up to 26 kJ/mol, or 39%, in a few tests in MP2).", "thermal_terms": "Ideal gases at 1 bar, of rigid rotors with unscaled harmonic vibrations, each in one conformer. The entropy of modes under about 100 cm⁻¹ is damped by Grimme's formula. All the methods share these terms.", "rates": "Transition-state theory from the free reactants over each saddle, with Eckart's tunnelling. That is in series with their meeting, as hard spheres 5 Å across, and with the products' parting, by detailed balance with such a meeting (or for a single product, with its falling apart at kT/h). They're forward rates, in the limit of high pressure, with any complex in a steady state. An error of 10 kJ/mol changes one eightfold at 300 °C. The shared entropies' error can be tenfold too, and isn't in the spread."}, "known_errors": ["Against measurements on small molecules, ωB97M-V missed three of our five marks. Its reaction enthalpies are off by 7 kJ/mol on average (8%) in 27 cases with no transition metal, which passed, and by 20 (24%) in 14 with one, which missed. Its 16 rates of abstraction are off threefold on average, which passed. Its 12 other rates are off twentyfold, and their changes between like cases by 106%, which missed. The worst are its only two of transition metals: Ti(NMe2)4 with NH3 is ten million times too slow, for no known reason, and Fe(CO)4 with H2, which changes spin, 20,000 times too fast. Its 20 activation energies are off by 7 kJ/mol (42%), which missed. In that order CCSD(T), which lacks that Ti case, is off by 6%, 16%, elevenfold, eightfold and 21%. Four more cases have no calculated rate. Nearly all the rates are of silanes and germanes, and none is of Mo, W, Ru, Rh or Ir, nor of an exchange between centres, a silylation, an addition to an oxo or a transfer of O.", "In 47 random cases with a rate, most of them small, a separate search from other random starts gave one over ten times higher in 1 (2%), by 300,000 times, and over ten times lower in 2.", "DFT refines only the potential's lowest saddle for a stage, unless that fails. "], "molecules": {"RhClF5": {"spin": "quartet", "other_spins_over_it_kJ_mol": {"doublet, as one determinant that mixes spins (⟨S²⟩ is 1.76 in ωB97M-V), so the pure spin's gap can be far from this": {"ωB97M-V": 2.3, "PW6B95-D3(BJ)": 16.0, "PBE0-D3(BJ)": 20.1, "r²SCAN-D4": 46.4}}, "reacting_bonds": ["Rh–F 1.81 Å, order 0.88"], "charges_e": ["Rh +0.86"], "dipole_D": 4.45, "symmetry_number": 4}, "HCl": {"spin": "singlet", "reacting_bonds": ["H–Cl 1.28 Å, order 0.99"], "dipole_D": 1.26, "symmetry_number": 1}, "RhCl2F4": {"spin": "quartet", "reacting_bonds": ["Rh–Cl 2.32 Å, order 0.71"], "charges_e": ["Rh +0.81"], "dipole_D": 3.29, "symmetry_number": 2}, "HF": {"spin": "singlet", "reacting_bonds": ["H–F 0.93 Å, order 0.97"], "dipole_D": 1.9, "symmetry_number": 1}}, "reaction_enthalpy_at_298_K_kJ_mol": {"ωB97M-V": -92.4, "PW6B95-D3(BJ)": -98.6, "PBE0-D3(BJ)": -92.5, "r²SCAN-D4": -30.3, "CCSD(T)": -96.4, "range": "68.3 kJ/mol, 83% of their mean size", "signs": "agree"}, "of_which_zero_point_kJ_mol": 5.3, "reaction_entropy_at_298_K_J_mol_K": -4.5, "ωB97M-V_reaction_free_energy_at_1_bar_kJ_mol": {"100 °C": -90.8, "200 °C": -90.6, "300 °C": -90.5, "400 °C": -90.4}, "paths": [{"whole_spin": "quartet", "tries": 192, "path": "The lowest that one search found. A lower one may exist.", "another_search": "Those tries were in two searches, of which the other gave a path that DFT didn't confirm whole.", "stages": [{"imaginary_mode_cm-1": "156i", "enthalpy_over_the_free_reactants_at_298_K_kJ_mol": {"ωB97M-V": -36.7, "PW6B95-D3(BJ)": -38.9, "PBE0-D3(BJ)": -31.2, "r²SCAN-D4": 22.2, "CCSD(T)": -26.4, "range": "61.1 kJ/mol, 197% of their mean size", "signs": "differ"}, "of_which_zero_point_kJ_mol": 9.2, "entropy_at_298_K_J_mol_K": -121.5, "parting": ["Rh–F 2.67 Å, order 0.15", "H–Cl 2.31 Å, order 0.05"], "forming": ["Rh–Cl 2.93 Å, order 0.29", "H–F 0.94 Å, order 0.93"], "other_bonds_between_the_two": ["Cl–Cl 2.51 Å, order 0.44"], "charge_on_the_first_reactants_atoms_e": -0.09, "spin_on_them": 2.39, "structure_Å": "Rh 0.00 0.00 0.00; Cl -0.09 -0.52 -2.22; F -0.60 1.66 -0.37; F 0.35 -2.06 1.66; F 0.06 0.49 1.78; F -1.64 -0.73 0.20; F 1.75 0.40 -0.17; Cl 1.01 -2.50 -1.15; H 0.46 -2.78 1.07"}], "lowest_complexes_found": [{"what": "an intermediate that of the reacting bonds has only the old Rh–F and the new H–F, off the path that was found", "enthalpy_over_the_free_reactants_at_298_K_kJ_mol": {"ωB97M-V": -113.3, "PW6B95-D3(BJ)": -101.1, "PBE0-D3(BJ)": -96.5, "r²SCAN-D4": -41.1, "range": "72.2 kJ/mol, 82% of their mean size", "signs": "agree"}, "entropy_at_298_K_J_mol_K": -125.9, "parting": ["Rh–F 2.19 Å, order 0.29", "H–Cl 1.95 Å, order 0.20"], "forming": ["Rh–Cl 3.68 Å, order 0.00", "H–F 0.97 Å, order 0.80"], "other_bonds_between_the_two": ["F–Cl 2.43 Å, order 0.15"], "charge_on_the_first_reactants_atoms_e": -0.22, "spin_on_them": 2.11}]}], "rates": {"caution": "Some of these results are doubtful; see the notes after them.", "°C": [100, 200, 300, 400], "log10_rate_constant_cm3_per_molecule_and_s": {"ωB97M-V": [-9.4, -9.4, -9.5, -9.7], "PW6B95-D3(BJ)": [-9.4, -9.4, -9.5, -9.6], "PBE0-D3(BJ)": [-9.4, -9.6, -9.8, -10.0], "r²SCAN-D4": [-15.9, -15.1, -14.5, -14.1], "CCSD(T)": [-9.6, -9.9, -10.2, -10.4], "range": [6.5, 5.7, 5.0, 4.5]}, "ωB97M-V_log10_chance_per_collision": [0.0, -0.1, -0.2, -0.5], "ωB97M-V_limited_at_300_°C_by": "the reactants' meeting, so this is only a ceiling, and the need to line up can make the real rate far lower", "ωB97M-V_tunnelling_factor_at_the_highest_saddle": [1.0, 1.0, 1.0, 1.0], "notes_on_the_results": {"caution": ["The other search's path has no rate, and may lie lower."]}}, "doubts": ["Some of these results are doubtful; see the notes after them."], "notes_on_the_results": {"doubts": ["In ωB97X-D3(BJ) RhCl2F4 has a doublet form at least 88 kJ/mol lower, in which a new Cl–Cl bond has formed and a ligand has left the Rh, so it may not last.", "Its highest saddle lies below the free reactants in electronic energy, where transition-state theory overstates the rate. No barrier was sought on the way into the complex before it.", "The other search's path has no rate, and may lie lower."]}, "run_times": ["search over shapes, conformers and spins, with the learned potential OrbMol-v2, 4 runs (2 to 7 atoms): 10 to 28 s each on 4 vCPUs (AMD EPYC).", "ωB97X-D3(BJ) relaxations and vibrations, and single points in four functionals, in PySCF, 2 runs (7 atoms): 3,404 to 7,872 s each on 16 vCPUs (AMD EPYC).", "search for forms with the ligands in other places, with the learned potential OrbMol-v2 (7 atoms): 11 s on 4 vCPUs (Intel Xeon).", "ωB97X-D3(BJ) relaxations and vibrations, and single points in four functionals, in PySCF, 2 runs (2 atoms): 8 to 10 s each on 4 vCPUs (AMD EPYC).", "search for a reaction's path, with the learned potential OrbMol-v2, 2 runs (9 atoms): 134 to 329 s each on 16 vCPUs (AMD EPYC).", "ωB97X-D3(BJ) saddle search and vibrations, and single points in four functionals, in PySCF, 3 runs (9 atoms): 3,825 to 4,961 s each on 8 vCPUs (AMD EPYC, Intel Xeon).", "ωB97X-D3(BJ) relaxation of a complex, its vibrations, and single points in four functionals, in PySCF, 2 runs (9 atoms): 2,755 to 4,612 s each on 8 vCPUs (AMD EPYC).", "CCSD(T) in PySCF, with no result as it passed its time limit: 24,004 s on 32 vCPUs (Intel Xeon).", "CCSD(T) in a triple-zeta basis, and MP2 in that and a quadruple-zeta one, in PySCF (9 atoms): 12,356 s on 60 vCPUs (AMD EPYC).", "CCSD(T) in a triple-zeta basis, and MP2 in that and a quadruple-zeta one, in PySCF, 2 runs (9 atoms): 11,258 to 16,944 s each on 32 vCPUs (AMD EPYC).", "ωB97X-D3(BJ) single points along a path, and a saddle search from its top, in PySCF (9 atoms): 16,629 s on 8 vCPUs (AMD EPYC).", "CCSD(T) in a triple-zeta basis, and MP2 in that and a quadruple-zeta one, in PySCF, 2 runs (7 atoms): 7,225 to 8,937 s each on 16 vCPUs (Intel Xeon).", "CCSD(T) in a triple-zeta basis, and MP2 in that and a quadruple-zeta one, in PySCF, 2 runs (2 atoms): 4 s each on 4 vCPUs (AMD EPYC)."]}